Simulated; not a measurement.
{"material": "Fm-3m ZrN(100) on P6₃/mmc Na₃Sb(0001)", "family": "metals on semiconductors and insulators", "design": {"substrate": "Na3Sb", "film": "ZrN", "fit": 1}, "method": "One abrupt interface between two stoichiometric slabs in vacuum, at 0 K, with the film strained to the substrate. Indices are on the axes of each space group's standard setting. Each crystal was relaxed beforehand in r²SCAN+rVV10 in VASP. The learned potential PET-MAD ranked its faces and endings, and with D3 chose the arrangement, and but for magnetic metals and some other magnets set the film's thinning and inner displacements and each slab's far face, which DFT holds as they are. r²SCAN+rVV10 in our DFT code (PAW, 480 eV, dipole correction) relaxed up to 6 Å on each side of the interface, and the same atoms of each slab alone, for up to three pairs of endings. The values are those of the pair with the highest work of separation less the cost of its two cuts, which is the potential's less what the bare slabs gain in DFT. Band edges are those of the unstrained bulk crystals in HSE06, plus any spin–orbit shift from r²SCAN in VASP, lined up by the atoms' potentials in each slab's middle, and followed to the interface along any field there.", "check_against_measurements": {"summary": "The barriers were compared with published measurements on 249 pairs, whatever face was measured and with a pair's two barriers related by its measured gap, and were 0.45 eV off for electrons and 0.53 for holes (root mean square), with the largest misses on wide gaps. Their differences between two substrates under one metal beat predicting none, though for electrons only narrowly without the gaps of over 5 eV, but those between two metals on one substrate didn't: they were 0.44 eV off against 0.38, though 70% of those measured at 0.2 eV or more had the right sign. The works were compared with those of 62 pairs, mostly from liquid drops on ceramics or glass and then raised by 28% (the median by which the solid metals' calculated surface energies exceed their liquids' measured surface tensions), and were 0.76 J/m² too high on average, most of all on nitrides, SiC and diamond, and their differences were worse than predicting none (1.04 against 0.54 J/m²). The dipole is unchecked. Where two metals' barriers were calculated to differ by 0.65 eV or more, the measured difference was typically a third of that, so a ranking of metals is the calculation's, and may not hold in real contacts. The 25 electron barriers that were calculated at 0.6 eV or less, with 1.5 eV or more for holes, were 0.5 eV too low on average. About a fifth of the library was added after this comparison: most of its magnets, ordered alloys and semimetals, every crystal of over 24 atoms, and those with Pr, Nd or a noble gas. Eleven electron barriers with those metals, seven of them Cr's, were then 0.77 eV off, or 0.43 without Cr on BN, which was 2.2 eV too low. Three more were stopped unfinished.", "properties": {"electron barrier": {"bar": "missed, with an error in a change of substrate of 0.63 eV, against a bar of 0.40 and 1.31 for predicting no change", "least_change_taken_as_resolved": "0.65 eV"}, "hole barrier": {"bar": "missed, with an error in a change of substrate of 0.80 eV, against a bar of 0.40 and 1.71 for predicting no change", "least_change_taken_as_resolved": "0.8 eV"}}, "failed": {"a barrier's change between two metals on one substrate": "an error of 0.44 eV, against a bar of 0.40 and 0.38 for predicting no change", "work of separation": "an error in a change of 1.04 J/m², against a bar of 0.45 and 0.54 for predicting no change"}}, "known_limit": "Against measurements of liquid metals on crystals with a gap, this method's works of separation did worse than predicting no change. They are those of ideal, clean faces, and can be many times the measured ones, above all on diamond, SiC and nitrides.", "warnings": ["Nothing tests how far the two crystals would react in time, or whether this interface could be grown. Other faces, endings or oxygen contents can give very different values."], "caution": "Some of these results are doubtful; see the notes after them.", "substrate": {"formula": "Na3Sb", "space_group": "P6_3/mmc", "lattice_lengths_A": [5.298, 5.298, 9.427], "face": "(0001)", "cells_in_the_ending": 1, "outer_planes_before_relaxing": "Na, NaSb at 1.6 Å", "on_the_relaxed_bare_face": "each element's outermost atom lies at a depth of 0.0 Å for Na and 1.4 Å for Sb", "hse06_gap_eV": 0.89, "r2scan_rvv10_gap_without_spin_orbit_coupling_eV": 0.99, "spin_orbit_coupling_included": true, "bare_ionisation_energy_eV": 3.04, "bare_electron_affinity_eV": 2.15}, "film": {"formula": "ZrN", "space_group": "Fm-3m", "lattice_lengths_A": [4.58, 4.58, 4.58], "face": "(100)", "cells_in_the_ending": 1, "outer_planes_before_relaxing": "ZrN, ZrN at 2.3 Å", "on_the_relaxed_bare_face": "each element's outermost atom lies at a depth of 0.0 Å for N and 0.2 Å for Zr", "note": "The lattice lengths are the unstrained crystal's, and the bare levels the strained film's.", "bare_work_function_eV": 2.12}, "fit": "12 cells of ZrN(100) on 5 of Na₃Sb(0001), with [001] along [1-100], in 121.5 Å² and 244 atoms; the film is strained by +0.2% and −3.6% in the plane and +0.8% along its normal", "values": {"electron_barrier_eV": -0.46, "hole_barrier_eV": 1.35, "work_of_separation_J_per_m2": 0.56, "shortest_distance_across_A": 2.39, "interface_dipole_eV": 0.43}, "standard_errors": {"electron_barrier_eV": 0.46, "hole_barrier_eV": 0.46, "interface_dipole_eV": 0.46}, "definitions": {"electron_barrier_eV": "The substrate's conduction edge less the Fermi level.", "hole_barrier_eV": "The Fermi level less the substrate's valence edge.", "work_of_separation_J_per_m2": "The energy to part the interface into two relaxed slabs, with the film still strained.", "shortest_distance_across_A": "The shortest distance between an atom of the substrate and one of the film.", "interface_dipole_eV": "How far joining raises the film's levels against the substrate's, from where a common vacuum level puts them.", "standard_errors": "Rough allowances for tied endings, a field in a slab, charge in r²SCAN's bands or a semimetal's gap on the k-mesh. They aren't statistical, and leave out the method's own error."}, "search": ["the learned potential PET-MAD, with D3's dispersion, relaxed 32 placings, and has a work of separation of 0.68 J/m² for this one", "Na₃Sb ends, before relaxing and in one cell of its face, in Na, NaSb at 1.6 Å", "ZrN ends, before relaxing and in one cell of its face, in ZrN, ZrN at 2.3 Å"], "other_endings": [], "bonding": "shortest distance across 2.39 Å (N–Na, the film's atom first); contacts within 1.17 times their covalent radii and 0.7 Å of both atoms' shortest: N–Na 4.9 per nm² at 2.39–2.72 Å, Zr–Na 3.3 per nm² at 3.54–3.85 Å", "structure": {"cell_A": [[0.0, 9.177, 0.0], [-13.245, -4.588, 0.0], [0.0, 0.0, 50.4]], "symbols": "Na Na Sb Na Na Na Sb Na Na Na Sb Na Na Na Sb Na Na Na Sb Na Na Na Sb Na Na Na Sb Na Na Na Sb Na Na Na Sb Na Na Na Sb Na Na Na Sb Na Na Na Sb Na Na Na Sb Na Na Na Sb Na Na Na Sb Na Na Na Sb Na Na Na Sb Na Na Na Sb Na Na Na Sb Na Na Na Sb Na Na Na Sb Na Na Na Sb Na Na Na Sb Na Na Na Sb Na Na Na Sb Na Zr N Zr N Zr N Zr N Zr N Zr N Zr N Zr N Zr N Zr N Zr N Zr N Zr N Zr N Zr N Zr N Zr N Zr N Zr N Zr N Zr N Zr N Zr N Zr N Zr N Zr N Zr N Zr N Zr N Zr N Zr N Zr N Zr N Zr N Zr N Zr N Zr N Zr N Zr N Zr N Zr N Zr N Zr N Zr N Zr N Zr N Zr N Zr N Zr N Zr N Zr N Zr N Zr N Zr N Zr N Zr N Zr N Zr N Zr N Zr N Zr N Zr N Zr N Zr N Zr N Zr N Zr N Zr N Zr N Zr N Zr N Zr N", "substrate_atoms": 100, "positions_from_the_learned_potential_A": [[-10.59, 3.06, 7.41], [-10.59, 0.0, 8.96], [-7.95, 1.53, 8.8], [-10.6, 3.06, 10.47], [-7.95, 1.53, 11.99], [-10.6, -0.0, 13.56], [-10.6, 3.06, 13.56], [-7.95, 1.53, 15.13], [-10.6, 3.06, 16.71], [-10.6, -0.0, 18.27], [-7.95, 1.53, 18.27], [-10.6, 3.06, 19.84], [-7.95, 1.53, 21.42], [-10.6, -0.0, 22.99], [-10.6, 3.06, 22.99], [-7.69, 1.56, 24.58], [-10.61, 2.18, 25.95], [-10.73, -0.16, 28.55], [-8.09, 1.49, 27.8], [-10.69, 3.41, 28.77], [-5.29, 3.06, 7.41], [-5.29, 0.0, 8.96], [-2.65, 1.53, 8.8], [-5.3, 3.06, 10.47], [-2.65, 1.53, 11.99], [-5.3, -0.0, 13.56], [-5.3, 3.06, 13.56], [-2.65, 1.53, 15.13], [-5.3, 3.06, 16.71], [-5.3, -0.0, 18.27], [-2.65, 1.53, 18.27], [-5.3, 3.06, 19.84], [-2.65, 1.53, 21.42], [-5.3, -0.0, 22.99], [-5.3, 3.06, 22.99], [-2.57, 1.46, 24.54], [-4.81, 3.2, 26.08], [-5.39, -0.0, 28.0], [-2.64, 1.54, 27.69], [-6.01, 3.44, 28.88], [-7.94, -1.53, 7.41], [-7.94, 4.59, 8.96], [-5.3, 6.12, 8.8], [-7.95, -1.53, 10.47], [-5.3, 6.12, 11.99], [-7.95, 4.59, 13.56], [-7.95, -1.53, 13.56], [-5.3, 6.12, 15.13], [-7.95, -1.53, 16.71], [-7.95, 4.59, 18.27], [-5.3, 6.12, 18.27], [-7.95, -1.53, 19.84], [-5.3, 6.12, 21.42], [-7.95, 4.59, 22.99], [-7.95, -1.53, 22.99], [-5.46, 6.17, 24.56], [-8.2, -1.25, 26.09], [-8.1, 4.45, 26.69], [-5.32, 6.1, 27.73], [-8.08, -2.43, 28.87], [-13.24, -1.53, 7.41], [-13.24, -4.59, 8.96], [-10.59, -3.06, 8.8], [-13.24, -1.53, 10.47], [-10.6, -3.06, 11.99], [0.0, 0.0, 13.56], [-0.0, 3.06, 13.56], [-10.6, -3.06, 15.13], [-0.0, 3.06, 16.71], [0.0, 0.0, 18.27], [-10.6, -3.06, 18.27], [-0.0, 3.06, 19.84], [-10.6, -3.06, 21.42], [0.0, 0.0, 22.99], [-0.0, 3.06, 22.99], [-10.61, -3.09, 24.46], [-13.19, -1.25, 26.13], [-13.14, 4.5, 26.49], [-10.61, -3.04, 27.5], [-13.15, -2.71, 28.89], [-2.64, 7.65, 7.41], [-2.64, 4.59, 8.96], [-13.24, 1.53, 8.8], [-2.65, 7.65, 10.47], [-0.0, 6.12, 11.99], [-2.65, 4.59, 13.56], [-2.65, 7.65, 13.56], [-0.0, 6.12, 15.13], [-2.65, 7.65, 16.71], [-2.65, 4.59, 18.27], [-0.0, 6.12, 18.27], [-2.65, 7.65, 19.84], [-0.0, 6.12, 21.42], [-2.65, 4.59, 22.99], [-2.65, 7.65, 22.99], [-0.16, 6.1, 24.49], [-2.89, 7.42, 26.09], [-2.49, 4.53, 28.35], [-13.23, 1.59, 27.66], [-2.04, 8.06, 28.88], [-4.06, 6.18, 42.77], [-1.86, 6.18, 42.99], [-4.06, 3.89, 40.57], [-4.06, 6.18, 40.6], [-4.06, 6.18, 38.28], [-6.27, 6.18, 38.28], [-4.06, 3.89, 35.97], [-4.06, 6.18, 35.97], [-4.07, 6.18, 33.7], [-4.06, 3.88, 33.66], [-4.05, 3.88, 31.5], [-4.04, 6.17, 31.37], [-10.69, 3.89, 42.77], [-8.48, 3.89, 42.99], [-10.69, 1.59, 40.57], [-10.69, 3.89, 40.6], [-10.69, 3.89, 38.28], [-12.89, 3.89, 38.28], [-10.69, 1.59, 35.97], [-10.69, 3.89, 35.97], [-10.69, 3.91, 33.67], [-10.69, 1.6, 33.68], [-10.68, 1.59, 31.52], [-10.68, 3.86, 31.25], [-8.48, 6.18, 42.77], [-6.27, 6.18, 42.99], [-8.48, 3.89, 40.57], [-8.48, 6.18, 40.6], [-8.48, 6.18, 38.28], [-10.69, -2.99, 38.28], [-8.48, 3.89, 35.97], [-8.48, 6.18, 35.97], [-8.48, 6.18, 33.65], [-8.48, 3.89, 33.64], [-8.47, 3.87, 31.45], [-8.46, 6.2, 31.26], [-6.27, -0.7, 42.77], [-4.06, -0.7, 42.99], [-6.27, 6.18, 40.57], [-6.27, -0.7, 40.6], [-6.27, -0.7, 38.28], [-8.48, -0.7, 38.28], [-6.27, 6.18, 35.97], [-6.27, -0.7, 35.97], [-6.27, -0.72, 33.69], [-6.27, 6.18, 33.62], [-6.22, 6.18, 31.39], [-6.27, -0.7, 31.29], [-4.06, 1.59, 42.77], [-1.86, 1.59, 42.99], [-4.06, -0.7, 40.57], [-4.06, 1.59, 40.6], [-4.06, 1.59, 38.28], [-6.27, 1.59, 38.28], [-4.06, -0.7, 35.97], [-4.06, 1.59, 35.97], [-4.06, 1.59, 33.69], [-4.06, -0.71, 33.66], [-4.08, -0.71, 31.49], [-4.09, 1.59, 31.35], [-1.86, 8.48, 42.77], [-12.89, 3.89, 42.99], [-1.86, 6.18, 40.57], [-1.86, 8.47, 40.6], [-1.86, 8.48, 38.28], [-4.06, -0.7, 38.28], [-1.86, 6.18, 35.97], [-1.86, 8.48, 35.97], [-1.85, 8.49, 33.68], [-1.86, 6.18, 33.67], [-1.84, 6.16, 31.5], [-1.86, 8.45, 31.28], [-12.89, -2.99, 42.77], [-10.69, -2.99, 42.99], [-12.9, 3.89, 40.57], [-12.89, -3.0, 40.6], [-12.89, -2.99, 38.28], [-1.86, 1.59, 38.28], [-12.89, 3.89, 35.97], [-12.89, -2.99, 35.97], [-12.9, -3.0, 33.64], [-12.89, 3.89, 33.65], [-12.9, 3.86, 31.47], [-12.91, -2.99, 31.27], [-10.69, -0.7, 42.77], [-8.48, -0.7, 42.99], [-10.69, -3.0, 40.57], [-10.69, -0.7, 40.6], [-10.69, -0.7, 38.28], [-12.89, -0.7, 38.28], [-10.69, -2.99, 35.97], [-10.69, -0.7, 35.97], [-10.69, -0.72, 33.67], [-10.69, -2.99, 33.6], [-10.68, -2.98, 31.33], [-10.69, -0.67, 31.25], [-8.48, 1.59, 42.77], [-6.27, 1.59, 42.99], [-8.48, -0.7, 40.57], [-8.48, 1.59, 40.6], [-8.48, 1.59, 38.28], [-10.69, 1.59, 38.28], [-8.48, -0.7, 35.97], [-8.48, 1.59, 35.97], [-8.48, 1.6, 33.71], [-8.48, -0.7, 33.65], [-8.48, -0.65, 31.49], [-8.49, 1.6, 31.41], [-6.27, 3.89, 42.77], [-4.06, 3.89, 42.99], [-6.27, 1.59, 40.57], [-6.27, 3.89, 40.6], [-6.27, 3.89, 38.28], [-8.48, 3.89, 38.28], [-6.27, 1.59, 35.97], [-6.27, 3.89, 35.97], [-6.28, 3.89, 33.68], [-6.27, 1.59, 33.66], [-6.29, 1.56, 31.48], [-6.26, 3.86, 31.28], [-1.86, 3.89, 42.77], [-12.89, -0.7, 42.99], [-1.86, 1.59, 40.57], [-1.86, 3.89, 40.6], [-1.86, 3.89, 38.28], [-4.06, 3.89, 38.28], [-1.86, 1.59, 35.97], [-1.86, 3.89, 35.97], [-1.85, 3.87, 33.69], [-1.85, 1.59, 33.62], [-1.91, 1.6, 31.37], [-1.86, 3.9, 31.27], [-12.89, 1.59, 42.77], [-10.69, 1.59, 42.99], [-12.9, -0.7, 40.57], [-12.89, 1.59, 40.6], [-12.89, 1.59, 38.28], [-1.86, 6.18, 38.28], [-12.89, -0.7, 35.97], [-12.89, 1.59, 35.97], [-12.89, 1.6, 33.71], [-12.89, -0.7, 33.65], [-12.9, -0.66, 31.48], [-12.89, 1.59, 31.39]], "relaxed_positions_A": [[-10.59, 3.06, 7.41], [-10.59, 0.0, 8.96], [-7.95, 1.53, 8.8], [-10.6, 3.06, 10.47], [-7.95, 1.53, 11.99], [-10.6, 0.0, 13.56], [-10.6, 3.06, 13.56], [-7.95, 1.53, 15.13], [-10.6, 3.06, 16.71], [-10.6, 0.0, 18.27], [-7.95, 1.53, 18.27], [-10.6, 3.06, 19.84], [-7.95, 1.53, 21.42], [-10.6, 0.0, 22.99], [-10.6, 3.06, 22.99], [-7.68, 1.56, 24.63], [-10.6, 2.22, 26.03], [-10.7, -0.2, 28.6], [-8.11, 1.51, 27.9], [-10.67, 3.47, 28.83], [-5.29, 3.06, 7.41], [-5.29, 0.0, 8.96], [-2.65, 1.53, 8.8], [-5.3, 3.06, 10.47], [-2.65, 1.53, 11.99], [-5.3, 0.0, 13.56], [-5.3, 3.06, 13.56], [-2.65, 1.53, 15.13], [-5.3, 3.06, 16.71], [-5.3, 0.0, 18.27], [-2.65, 1.53, 18.27], [-5.3, 3.06, 19.84], [-2.65, 1.53, 21.42], [-5.3, 0.0, 22.99], [-5.3, 3.06, 22.99], [-2.57, 1.46, 24.54], [-4.81, 3.22, 26.11], [-5.41, 0.01, 28.09], [-2.61, 1.52, 27.65], [-6.01, 3.47, 28.93], [-7.94, -1.53, 7.41], [-7.94, 4.59, 8.96], [-5.3, 6.12, 8.8], [-7.95, -1.53, 10.47], [-5.3, 6.12, 11.99], [-7.95, 4.59, 13.56], [-7.95, -1.53, 13.56], [-5.3, 6.12, 15.13], [-7.95, -1.53, 16.71], [-7.95, 4.59, 18.27], [-5.3, 6.12, 18.27], [-7.95, -1.53, 19.84], [-5.3, 6.12, 21.42], [-7.95, 4.59, 22.99], [-7.95, -1.53, 22.99], [-5.46, 6.18, 24.57], [-8.18, -1.26, 26.15], [-8.08, 4.46, 26.68], [-5.34, 6.1, 27.7], [-8.1, -2.51, 28.92], [-13.24, -1.53, 7.41], [-13.24, -4.59, 8.96], [-10.59, -3.06, 8.8], [-13.24, -1.53, 10.47], [-10.6, -3.06, 11.99], [0.0, 0.0, 13.56], [0.0, 3.06, 13.56], [-10.6, -3.06, 15.13], [0.0, 3.06, 16.71], [0.0, 0.0, 18.27], [-10.6, -3.06, 18.27], [0.0, 3.06, 19.84], [-10.6, -3.06, 21.42], [0.0, 0.0, 22.99], [0.0, 3.06, 22.99], [-10.62, -3.09, 24.46], [-13.2, -1.27, 26.18], [-13.16, 4.49, 26.58], [-10.62, -3.03, 27.45], [-13.14, -2.7, 28.94], [-2.64, 7.65, 7.41], [-2.64, 4.59, 8.96], [-13.24, 1.53, 8.8], [-2.65, 7.65, 10.47], [0.0, 6.12, 11.99], [-2.65, 4.59, 13.56], [-2.65, 7.65, 13.56], [0.0, 6.12, 15.13], [-2.65, 7.65, 16.71], [-2.65, 4.59, 18.27], [0.0, 6.12, 18.27], [-2.65, 7.65, 19.84], [0.0, 6.12, 21.42], [-2.65, 4.59, 22.99], [-2.65, 7.65, 22.99], [-0.17, 6.11, 24.54], [-2.9, 7.46, 26.15], [-2.5, 4.51, 28.41], [-13.21, 1.59, 27.79], [-2.04, 8.1, 28.94], [-4.06, 6.18, 42.81], [-1.85, 6.18, 43.03], [-4.06, 3.89, 40.61], [-4.06, 6.18, 40.64], [-4.06, 6.18, 38.32], [-6.27, 6.18, 38.32], [-4.06, 3.89, 36.01], [-4.06, 6.18, 36.01], [-4.06, 6.18, 33.74], [-4.06, 3.88, 33.7], [-4.05, 3.88, 31.53], [-4.04, 6.18, 31.42], [-10.68, 3.89, 42.81], [-8.48, 3.89, 43.03], [-10.68, 1.59, 40.61], [-10.68, 3.89, 40.64], [-10.68, 3.89, 38.32], [-12.89, 3.89, 38.32], [-10.68, 1.6, 36.01], [-10.68, 3.89, 36.01], [-10.68, 3.92, 33.7], [-10.68, 1.6, 33.7], [-10.68, 1.59, 31.53], [-10.68, 3.87, 31.3], [-8.48, 6.18, 42.81], [-6.27, 6.18, 43.03], [-8.48, 3.89, 40.61], [-8.48, 6.18, 40.64], [-8.48, 6.18, 38.32], [-10.68, -2.99, 38.32], [-8.48, 3.89, 36.01], [-8.48, 6.18, 36.01], [-8.48, 6.18, 33.68], [-8.48, 3.88, 33.68], [-8.47, 3.86, 31.48], [-8.46, 6.19, 31.29], [-6.27, -0.7, 42.81], [-4.06, -0.7, 43.03], [-6.27, 6.18, 40.61], [-6.27, -0.7, 40.64], [-6.27, -0.7, 38.32], [-8.48, -0.7, 38.32], [-6.27, 6.18, 36.01], [-6.27, -0.7, 36.01], [-6.27, -0.72, 33.73], [-6.27, 6.18, 33.67], [-6.23, 6.18, 31.44], [-6.27, -0.7, 31.35], [-4.06, 1.59, 42.81], [-1.85, 1.59, 43.03], [-4.06, -0.7, 40.61], [-4.06, 1.59, 40.64], [-4.06, 1.6, 38.32], [-6.27, 1.6, 38.32], [-4.06, -0.7, 36.01], [-4.06, 1.6, 36.01], [-4.06, 1.59, 33.74], [-4.06, -0.7, 33.68], [-4.07, -0.71, 31.52], [-4.08, 1.58, 31.41], [-1.85, 8.48, 42.81], [-12.89, 3.89, 43.03], [-1.85, 6.18, 40.61], [-1.85, 8.48, 40.64], [-1.85, 8.48, 38.32], [-4.06, -0.7, 38.32], [-1.85, 6.18, 36.01], [-1.85, 8.48, 36.01], [-1.85, 8.49, 33.71], [-1.85, 6.18, 33.69], [-1.84, 6.16, 31.52], [-1.86, 8.46, 31.33], [-12.89, -2.99, 42.81], [-10.68, -2.99, 43.03], [-12.89, 3.89, 40.61], [-12.89, -2.99, 40.64], [-12.89, -2.99, 38.32], [-1.85, 1.6, 38.32], [-12.89, 3.89, 36.01], [-12.89, -2.99, 36.01], [-12.89, -2.99, 33.68], [-12.89, 3.89, 33.68], [-12.89, 3.86, 31.49], [-12.9, -2.99, 31.3], [-10.68, -0.7, 42.81], [-8.48, -0.7, 43.03], [-10.68, -2.99, 40.61], [-10.68, -0.7, 40.64], [-10.68, -0.7, 38.32], [-12.89, -0.7, 38.32], [-10.68, -2.99, 36.01], [-10.68, -0.7, 36.01], [-10.68, -0.73, 33.7], [-10.68, -2.99, 33.66], [-10.68, -2.98, 31.39], [-10.68, -0.67, 31.28], [-8.48, 1.59, 42.81], [-6.27, 1.59, 43.03], [-8.48, -0.7, 40.61], [-8.48, 1.59, 40.64], [-8.48, 1.6, 38.32], [-10.68, 1.6, 38.32], [-8.48, -0.7, 36.01], [-8.48, 1.6, 36.01], [-8.48, 1.6, 33.77], [-8.48, -0.69, 33.69], [-8.47, -0.65, 31.5], [-8.48, 1.6, 31.5], [-6.27, 3.89, 42.81], [-4.06, 3.89, 43.03], [-6.27, 1.59, 40.61], [-6.27, 3.89, 40.64], [-6.27, 3.89, 38.32], [-8.48, 3.89, 38.32], [-6.27, 1.6, 36.01], [-6.27, 3.89, 36.01], [-6.27, 3.9, 33.71], [-6.27, 1.59, 33.69], [-6.29, 1.57, 31.5], [-6.26, 3.87, 31.32], [-1.85, 3.89, 42.81], [-12.89, -0.7, 43.03], [-1.85, 1.59, 40.61], [-1.85, 3.89, 40.64], [-1.85, 3.89, 38.32], [-4.06, 3.89, 38.32], [-1.85, 1.6, 36.01], [-1.85, 3.89, 36.01], [-1.85, 3.87, 33.71], [-1.85, 1.59, 33.67], [-1.89, 1.6, 31.42], [-1.86, 3.9, 31.31], [-12.89, 1.59, 42.81], [-10.68, 1.59, 43.03], [-12.89, -0.7, 40.61], [-12.89, 1.59, 40.64], [-12.89, 1.6, 38.32], [-1.85, 6.18, 38.32], [-12.89, -0.7, 36.01], [-12.89, 1.6, 36.01], [-12.89, 1.6, 33.77], [-12.89, -0.69, 33.69], [-12.9, -0.65, 31.5], [-12.89, 1.6, 31.49]], "largest_force_eV_per_A": 0.03}, "notes_on_the_results": {"warnings": ["The Fermi level has reached r²SCAN's own conduction band, whose carriers hold it back, so the barriers are less sure. The edges are read just behind the relaxed atoms.", "A negative barrier's size isn't reliable, since the edges were corrected after the charge had settled, and the k-mesh misses the band's extremum. It means that there is little or no barrier, and that the other is about the gap.", "The joined cell has rearranged, moving an atom of Na in Na₃Sb by 1.2 Å, and another search could end elsewhere."]}, "run_times": ["structure search with the learned potential PET-MAD and D3 (244 atoms): 442 s on 16 vCPUs (AMD EPYC).", "r²SCAN+rVV10 potentials and edges of a bulk crystal in our DFT code (8 atoms): 9 s on 16 vCPUs (AMD EPYC).", "HSE06 band edges of a bulk crystal in our DFT code (8 atoms): 10 s on 16 vCPUs (AMD EPYC).", "r²SCAN+rVV10 relaxation of a slab in our DFT code, 3 runs (100 to 244 atoms): 57 to 1,122 s each on 16 vCPUs (AMD EPYC).", "r²SCAN+rVV10 single point of a slab in our DFT code (244 atoms): 1,558 s on 60 vCPUs (Intel Xeon).", "r²SCAN+rVV10 single point of a slab in our DFT code, 2 runs (100 to 144 atoms): 240 to 243 s each on 16 vCPUs (AMD EPYC, Intel Xeon)."]}